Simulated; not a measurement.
{"series": "The 180° wall on (010), with the tetragonal pattern kept and the polar layers in register, moving so that each oxygen stays within its own tetrahedron of cations, in Hf₀.₅Zr₀.₅O₂ (ordered, in planes that alternate along c), on its own relaxed lattice, with a defect at (0, 0, 0) and (0.25, −0.25, 0.25) of the non-polar parent's cell, in a supercell of 216 sites", "what_changes": "the defect", "about": "These values are gathered from the members' own records, and the series may have further members that aren't given here. A pair of members is compared in the methods that have both. The methods disagree on it if two put it in opposite orders, each by more than any stated margin, and it's otherwise too close to tell if one is within that margin. Signs are counted likewise. A percentage is null where the mean size is within the margin. Agreement between methods doesn't show that they're right.", "quantities": [{"quantity": "the defect's binding energy to the wall, in eV", "methods_and_checks": ["Plane-wave PAW DFT at 0 K in the DFT code. The structures are r²SCAN+rVV10's, and the other methods are single points on those, scaled to their own lattices. No measured binding energy was found. In cells of 1.5 to 2.25 times the area, those of 54 cases in wurtzites changed on average by 7% of their mean size (one more took another form), three in PbTiO₃ by 27% and nine in HfO₂ by 23%."], "members": [{"member": "Al in place of Hf paired with a vacancy of O, with a charge of +1", "note": "Deep in B the defect shifted 2 of the rows beside it by over a third of a reversal. At 2 of its places the flat wall was no minimum, and all or part of it moved with no barrier."}, {"member": "Gd in place of Hf paired with a vacancy of O, with a charge of +1", "note": "Deep in A the defect shifted 1 of the rows beside it by over a third of a reversal. The defect's own distortion blurs where the wall lies, so the wall's places are only numbered, as the bands join them. A wall can slide as it relaxes, and several starts can end as one, so the numbered places needn't be those where it was put, nor evenly spaced. "}, {"member": "Si in place of Hf paired with a vacancy of O, neutral", "note": "Deep in A the defect shifted 1 of the rows beside it by over a third of a reversal. Deep in B the defect shifted 1 of the rows beside it by over a third of a reversal. At 2 of its places the flat wall was no minimum, and all or part of it moved with no barrier."}, {"member": "Sr in place of Hf paired with a vacancy of O, neutral", "note": "Deep in A the defect shifted 1 of the rows beside it by over a third of a reversal. The defect's own distortion blurs where the wall lies, so the wall's places are only numbered, as the bands join them. A wall can slide as it relaxes, and several starts can end as one, so the numbered places needn't be those where it was put, nor evenly spaced. In 3 of the 5 relaxed structures, which are marked below, a host atom lies over 1 Å from its place in the clean cell, so the defect has changed its form there. Any value that rests on them includes that change, which in so narrow a cell can take in a whole layer of oxygen. Such a layer can be half reversed, so the wall's places are then only nominal, a lower form at one place may have been refused as another's, and one step's barrier isn't like for like with other defects'. "}, {"member": "Ta in place of Hf paired with N in place of O, neutral", "note": "At 1 of its places the flat wall was no minimum, and all or part of it moved with no barrier."}, {"member": "Y in place of Hf paired with a vacancy of O, with a charge of +1", "note": "From 2 of its places all or part of the flat wall leant or moved, as it relaxed or in the search for lower forms. At its lowest place the wall is partway through a step. Holding it there costs more for a larger area, so the binding depends on the defects' spacing."}], "agreement": {"margin": 0.02, "all methods": {"on_each_member's_sign": {"agree": 6, "disagree": 0}, "on_each_pair's_order": {"agree": 13, "disagree": 1, "too_close_to_tell": 1}}}}, {"quantity": "the highest climb to pass the defect, in the harder direction, less the clean wall's barrier, in eV"}]}